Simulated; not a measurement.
{"series": "Diffusion of N along the (11-21)[1-100] symmetric tilt boundary of metals", "what_changes": "the host", "about": "These values are gathered from the members' own records, and the series may have further members that aren't given here. A pair of members is compared in the methods that have both. The methods disagree on it if two put it in opposite orders, each by more than any stated margin, and it's otherwise too close to tell if one is within that margin. Signs are counted likewise. A percentage is null where the mean size is within the margin. Agreement between methods doesn't show that they're right.", "quantities": [{"quantity": "activation energy in the easiest direction, in eV", "methods_and_checks": ["r²SCAN forms and saddles in the DFT code, from a learned potential's search, with the other methods as single points on those structures, scaled to their own lattices. They're at 0 K, with one defect in a small periodic cell. Each activation energy counts from the lowest state in its own cell, so a boundary that binds the mover can have a higher one than the crystal and still carry more. H, B, C, N and O were made to travel only as interstitials. This sort missed its lab check, of activation energies in metals. Differences between guests in one metal were off by 0.41 eV, or 148% of their measured size. Differences between metals' self-diffusion were off by 0.50 eV, or 54% of their measured size. Most guests' measurements are of the triple product, which includes segregation, and were compared with the route's top over the guest in the perfect crystal. The median of three of our higher-energy boundaries stood for a polycrystal. Each was taken in its easiest direction, though a real polycrystal needs the harder ones too."], "members": [{"member": "Ti (hcp)", "note": "For N on a site, at the boundary: in its lowest form the two sides have sheared by 0.4 Å, which one defect couldn't do to a wide boundary, so its energy depends on the cell's coverage. For N on a site, at the boundary: the final single point at its lowest form is magnetic, which lowers it by 0.10 eV in r²SCAN, and it wasn't relaxed in that state. For N as an interstitial, at the boundary: at its highest point in either direction the two sides have sheared by 0.5 Å, which one defect couldn't do to a wide boundary, so that barrier may depend on the cell's width.", "r²SCAN": 1.93, "PBEsol": 1.92, "RPBE": 2.02}, {"member": "Ru (hcp)", "r²SCAN": 0.9, "PBEsol": 0.95, "RPBE": 0.83}], "agreement": {"margin": 0.05, "all methods": {"on_each_member's_sign": {"agree": 2, "disagree": 0}, "on_each_pair's_order": {"agree": 1, "disagree": 0}}, "PBEsol against r²SCAN": {"on_each_member's_sign": {"agree": 2, "disagree": 0}, "on_each_pair's_order": {"agree": 1, "disagree": 0}, "mean_difference": 0.02, "mean_absolute_difference_as_percent_of_the_mean_size": 2.1, "mean_absolute_difference_in_changes_between_members_as_percent_of_their_mean_size": 5.8}, "RPBE against r²SCAN": {"on_each_member's_sign": {"agree": 2, "disagree": 0}, "on_each_pair's_order": {"agree": 1, "disagree": 0}, "mean_difference": 0.01, "mean_absolute_difference_as_percent_of_the_mean_size": 5.7, "mean_absolute_difference_in_changes_between_members_as_percent_of_their_mean_size": 15.5}}}, {"quantity": "segregation energy of the lowest state, in eV (negative where it's bound)", "methods_and_checks": ["r²SCAN forms and saddles in the DFT code, from a learned potential's search, with the other methods as single points on those structures, scaled to their own lattices. They're at 0 K, with one defect in a small periodic cell. Each activation energy counts from the lowest state in its own cell, so a boundary that binds the mover can have a higher one than the crystal and still carry more. H, B, C, N and O were made to travel only as interstitials. This sort missed its lab check, of activation energies in metals. Differences between guests in one metal were off by 0.41 eV, or 148% of their measured size. Differences between metals' self-diffusion were off by 0.50 eV, or 54% of their measured size. Most guests' measurements are of the triple product, which includes segregation, and were compared with the route's top over the guest in the perfect crystal. The median of three of our higher-energy boundaries stood for a polycrystal. Each was taken in its easiest direction, though a real polycrystal needs the harder ones too."], "members": [{"member": "Ti (hcp)", "note": "For N on a site, at the boundary: in its lowest form the two sides have sheared by 0.4 Å, which one defect couldn't do to a wide boundary, so its energy depends on the cell's coverage. For N on a site, at the boundary: the final single point at its lowest form is magnetic, which lowers it by 0.10 eV in r²SCAN, and it wasn't relaxed in that state. For N as an interstitial, at the boundary: at its highest point in either direction the two sides have sheared by 0.5 Å, which one defect couldn't do to a wide boundary, so that barrier may depend on the cell's width.", "r²SCAN": 0.06, "PBEsol": -0.04, "RPBE": -0.1}, {"member": "Ru (hcp)", "r²SCAN": -0.54, "PBEsol": -0.53, "RPBE": -0.52}], "agreement": {"margin": 0.05, "all methods": {"on_each_member's_sign": {"agree": 1, "disagree": 1}, "on_each_pair's_order": {"agree": 1, "disagree": 0}}, "PBEsol against r²SCAN": {"on_each_member's_sign": {"agree": 1, "disagree": 0, "too_close_to_tell": 1}, "on_each_pair's_order": {"agree": 1, "disagree": 0}, "mean_difference": -0.045, "mean_absolute_difference_as_percent_of_the_mean_size": 18.3, "mean_absolute_difference_in_changes_between_members_as_percent_of_their_mean_size": 18.3}, "RPBE against r²SCAN": {"on_each_member's_sign": {"agree": 1, "disagree": 1}, "on_each_pair's_order": {"agree": 1, "disagree": 0}, "mean_difference": -0.07, "mean_absolute_difference_as_percent_of_the_mean_size": 30.0, "mean_absolute_difference_in_changes_between_members_as_percent_of_their_mean_size": 30.0}}}, {"quantity": "activation energy in the easiest direction less the perfect crystal's, in eV", "methods_and_checks": ["r²SCAN forms and saddles in the DFT code, from a learned potential's search, with the other methods as single points on those structures, scaled to their own lattices. They're at 0 K, with one defect in a small periodic cell. Each activation energy counts from the lowest state in its own cell, so a boundary that binds the mover can have a higher one than the crystal and still carry more. H, B, C, N and O were made to travel only as interstitials. This sort missed its lab check, of activation energies in metals. Differences between guests in one metal were off by 0.41 eV, or 148% of their measured size. Differences between metals' self-diffusion were off by 0.50 eV, or 54% of their measured size. Most guests' measurements are of the triple product, which includes segregation, and were compared with the route's top over the guest in the perfect crystal. The median of three of our higher-energy boundaries stood for a polycrystal. Each was taken in its easiest direction, though a real polycrystal needs the harder ones too."], "members": [{"member": "Ti (hcp)", "note": "For N on a site, at the boundary: in its lowest form the two sides have sheared by 0.4 Å, which one defect couldn't do to a wide boundary, so its energy depends on the cell's coverage. For N on a site, at the boundary: the final single point at its lowest form is magnetic, which lowers it by 0.10 eV in r²SCAN, and it wasn't relaxed in that state. For N as an interstitial, at the boundary: at its highest point in either direction the two sides have sheared by 0.5 Å, which one defect couldn't do to a wide boundary, so that barrier may depend on the cell's width.", "r²SCAN": -0.57, "PBEsol": -0.46, "RPBE": -0.28}, {"member": "Ru (hcp)", "r²SCAN": -0.1, "PBEsol": -0.11, "RPBE": -0.05}], "agreement": {"margin": 0.05, "all methods": {"on_each_member's_sign": {"agree": 1, "disagree": 0, "too_close_to_tell": 1}, "on_each_pair's_order": {"agree": 1, "disagree": 0}}, "PBEsol against r²SCAN": {"on_each_member's_sign": {"agree": 2, "disagree": 0}, "on_each_pair's_order": {"agree": 1, "disagree": 0}, "mean_difference": 0.05, "mean_absolute_difference_as_percent_of_the_mean_size": 17.9, "mean_absolute_difference_in_changes_between_members_as_percent_of_their_mean_size": 25.5}, "RPBE against r²SCAN": {"on_each_member's_sign": {"agree": 1, "disagree": 0, "too_close_to_tell": 1}, "on_each_pair's_order": {"agree": 1, "disagree": 0}, "mean_difference": 0.17, "mean_absolute_difference_as_percent_of_the_mean_size": 50.7, "mean_absolute_difference_in_changes_between_members_as_percent_of_their_mean_size": 51.1}}}, {"quantity": "activation energy of that mover's dilute flux in the easiest direction less the perfect crystal's, in eV (with the segregation energy counted)", "methods_and_checks": ["r²SCAN forms and saddles in the DFT code, from a learned potential's search, with the other methods as single points on those structures, scaled to their own lattices. They're at 0 K, with one defect in a small periodic cell. Each activation energy counts from the lowest state in its own cell, so a boundary that binds the mover can have a higher one than the crystal and still carry more. H, B, C, N and O were made to travel only as interstitials. This sort missed its lab check, of activation energies in metals. Differences between guests in one metal were off by 0.41 eV, or 148% of their measured size. Differences between metals' self-diffusion were off by 0.50 eV, or 54% of their measured size. Most guests' measurements are of the triple product, which includes segregation, and were compared with the route's top over the guest in the perfect crystal. The median of three of our higher-energy boundaries stood for a polycrystal. Each was taken in its easiest direction, though a real polycrystal needs the harder ones too."], "members": [{"member": "Ti (hcp)", "note": "For N on a site, at the boundary: in its lowest form the two sides have sheared by 0.4 Å, which one defect couldn't do to a wide boundary, so its energy depends on the cell's coverage. For N on a site, at the boundary: the final single point at its lowest form is magnetic, which lowers it by 0.10 eV in r²SCAN, and it wasn't relaxed in that state. For N as an interstitial, at the boundary: at its highest point in either direction the two sides have sheared by 0.5 Å, which one defect couldn't do to a wide boundary, so that barrier may depend on the cell's width.", "r²SCAN": -0.51, "PBEsol": -0.51, "RPBE": -0.39}, {"member": "Ru (hcp)", "r²SCAN": -0.65, "PBEsol": -0.65, "RPBE": -0.57}], "agreement": {"margin": 0.05, "all methods": {"on_each_member's_sign": {"agree": 2, "disagree": 0}, "on_each_pair's_order": {"agree": 1, "disagree": 0}}, "PBEsol against r²SCAN": {"on_each_member's_sign": {"agree": 2, "disagree": 0}, "on_each_pair's_order": {"agree": 1, "disagree": 0}, "mean_difference": 0.0, "mean_absolute_difference_as_percent_of_the_mean_size": 0.0, "mean_absolute_difference_in_changes_between_members_as_percent_of_their_mean_size": 0.0}, "RPBE against r²SCAN": {"on_each_member's_sign": {"agree": 2, "disagree": 0}, "on_each_pair's_order": {"agree": 1, "disagree": 0}, "mean_difference": 0.1, "mean_absolute_difference_as_percent_of_the_mean_size": 17.2, "mean_absolute_difference_in_changes_between_members_as_percent_of_their_mean_size": 28.6}}}]}